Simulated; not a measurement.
{"series": "Ordered monolayers: R = octadecyl; hydroxylated monoclinic ZrO₂(-111), with 4.5 bridging OH per nm²; 2.25 molecules per nm²", "what_changes": "the head", "about": "These values are gathered from the members' own records, and the series may have further members that aren't given here. A pair of members is compared in the methods that have both. The methods disagree on it if two put it in opposite orders, each by more than any stated margin, and it's otherwise too close to tell if one is within that margin. Signs are counted likewise. A percentage is null where the mean size is within the margin. Agreement between methods doesn't show that they're right.", "quantities": [{"quantity": "the energy of the equation, per molecule, in eV", "methods_and_checks": ["Plane-wave PAW DFT in VASP 6.6.1, at 0 K with no vibrations. rev-vdW-DF2 relaxed the structures, and r²SCAN+rVV10, optB88-vdW and BEEF-vdW are single points on those. These calculations missed our marks against measured monolayers, as their changes of work function are off by 69 to 87%, mostly too negative, and their energies are unchecked. A second, harder search of 55 random layers found a packing over 0.1 eV lower for 3 of them, by up to 0.3 eV (16%). It moved their changes of work function, which depend strongly on the packing, by about 0.14 eV (12%) on average, and by up to 1.6 eV."], "members": [{"member": "O–H* + R–Si(OH)₃ → O–Si(OH)₂R* + H₂O", "note": "Protons moved as it relaxed. In each cell the molecules have given 1 to the face, where by the equation they give none. The values are of the relaxed structure. Protons have made water of 1 of the face's own O in each cell, which stays in the layer. One of the face's O has moved by 0.9 Å under the layer, and the values include that change of the face.", "rev-vdW-DF2": -2.83, "r²SCAN+rVV10": -2.96, "optB88-vdW": -3.5, "BEEF-vdW": -2.21}, {"member": "O–H* + R–SiMe₂(NMe₂) → O–SiMe₂R* + HNMe₂", "note": "One of the face's O has moved by 1.9 Å under the layer, and the values include that change of the face.", "rev-vdW-DF2": -2.31, "r²SCAN+rVV10": -2.39, "optB88-vdW": -3.04, "BEEF-vdW": -2.08}], "agreement": {"margin": 0.1, "all methods": {"on_each_member's_sign": {"agree": 2, "disagree": 0}, "on_each_pair's_order": {"agree": 1, "disagree": 0}}, "r²SCAN+rVV10 against rev-vdW-DF2": {"on_each_member's_sign": {"agree": 2, "disagree": 0}, "on_each_pair's_order": {"agree": 1, "disagree": 0}, "mean_difference": -0.105, "mean_absolute_difference_as_percent_of_the_mean_size": 4.1, "mean_absolute_difference_in_changes_between_members_as_percent_of_their_mean_size": 9.6}, "optB88-vdW against rev-vdW-DF2": {"on_each_member's_sign": {"agree": 2, "disagree": 0}, "on_each_pair's_order": {"agree": 1, "disagree": 0}, "mean_difference": -0.7, "mean_absolute_difference_as_percent_of_the_mean_size": 27.2, "mean_absolute_difference_in_changes_between_members_as_percent_of_their_mean_size": 11.5}, "BEEF-vdW against rev-vdW-DF2": {"on_each_member's_sign": {"agree": 2, "disagree": 0}, "on_each_pair's_order": {"agree": 1, "disagree": 0}, "mean_difference": 0.425, "mean_absolute_difference_as_percent_of_the_mean_size": 16.5, "mean_absolute_difference_in_changes_between_members_as_percent_of_their_mean_size": 75.0}}}, {"quantity": "the change of work function, in eV", "methods_and_checks": ["Plane-wave PAW DFT in VASP 6.6.1, at 0 K with no vibrations. rev-vdW-DF2 relaxed the structures, and r²SCAN+rVV10, optB88-vdW and BEEF-vdW are single points on those. These calculations missed our marks against measured monolayers, as their changes of work function are off by 69 to 87%, mostly too negative, and their energies are unchecked. A second, harder search of 55 random layers found a packing over 0.1 eV lower for 3 of them, by up to 0.3 eV (16%). It moved their changes of work function, which depend strongly on the packing, by about 0.14 eV (12%) on average, and by up to 1.6 eV."], "members": [{"member": "O–H* + R–Si(OH)₃ → O–Si(OH)₂R* + H₂O", "note": "Protons moved as it relaxed. In each cell the molecules have given 1 to the face, where by the equation they give none. The values are of the relaxed structure. Protons have made water of 1 of the face's own O in each cell, which stays in the layer. One of the face's O has moved by 0.9 Å under the layer, and the values include that change of the face.", "rev-vdW-DF2": -0.65, "r²SCAN+rVV10": -0.61, "optB88-vdW": -0.65, "BEEF-vdW": -0.61}, {"member": "O–H* + R–SiMe₂(NMe₂) → O–SiMe₂R* + HNMe₂", "note": "One of the face's O has moved by 1.9 Å under the layer, and the values include that change of the face.", "rev-vdW-DF2": 0.12, "r²SCAN+rVV10": 0.16, "optB88-vdW": 0.12, "BEEF-vdW": 0.15}], "agreement": {"margin": 0.3, "all methods": {"on_each_member's_sign": {"agree": 1, "disagree": 0, "too_close_to_tell": 1}, "on_each_pair's_order": {"agree": 1, "disagree": 0}}, "r²SCAN+rVV10 against rev-vdW-DF2": {"on_each_member's_sign": {"agree": 1, "disagree": 0, "too_close_to_tell": 1}, "on_each_pair's_order": {"agree": 1, "disagree": 0}, "mean_difference": 0.04, "mean_absolute_difference_as_percent_of_the_mean_size": 10.4, "mean_absolute_difference_in_changes_between_members_as_percent_of_their_mean_size": 0.0}, "optB88-vdW against rev-vdW-DF2": {"on_each_member's_sign": {"agree": 1, "disagree": 0, "too_close_to_tell": 1}, "on_each_pair's_order": {"agree": 1, "disagree": 0}, "mean_difference": 0.0, "mean_absolute_difference_as_percent_of_the_mean_size": 0.0, "mean_absolute_difference_in_changes_between_members_as_percent_of_their_mean_size": 0.0}, "BEEF-vdW against rev-vdW-DF2": {"on_each_member's_sign": {"agree": 1, "disagree": 0, "too_close_to_tell": 1}, "on_each_pair's_order": {"agree": 1, "disagree": 0}, "mean_difference": 0.035, "mean_absolute_difference_as_percent_of_the_mean_size": 9.1, "mean_absolute_difference_in_changes_between_members_as_percent_of_their_mean_size": 1.3}}}]}